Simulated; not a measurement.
{"formula": "Cs2AgCmI6", "space_group": "Fm-3m", "property": "altermagnetism and spin splitting", "method": {"name": "r²SCAN+rVV10", "program": "dft", "known_error": "Its classing of a given order agreed with a second analysis for all 137 antiferromagnets in our tests, so it is as sure as the calculated order and structure."}, "notes": ["The values leave out spin–orbit coupling.", "The remaining notes are on the crystal's structure and ground state.", "Nearly all the compounds of Cm from which the hull is built are copies of like elements' compounds, so a missing competing phase is likelier than usual.", "The gap of a halide in r²SCAN+rVV10 is typically 25 to 35% too narrow, by our tests.", "With spin–orbit coupling a gap in r²SCAN+rVV10 is usually too narrow, so it needn't be nearer the real one than the gap without.", "r²SCAN+rVV10 can choose the wrong magnetic order, or give one to a crystal that really has none."], "caution": "The crystal's structure or ground state is in some doubt; see the notes after the results.", "structure": {"cell": {"a": 12.055}, "sites": [["Cs", "8c", 0.25, 0.25, 0.25], ["Ag", "4a", 0, 0, 0], ["Cm", "4b", 0.5, 0.5, 0.5], ["I", "24e", 0.2473, 0, 0]], "relaxed_in": "r²SCAN+rVV10", "starting_structure": "a guess, made by putting other elements into another crystal's structure, with its cell estimated from like compounds, by learned potentials and a fit to DFT's volumes"}, "values": {"is_altermagnet": false, "largest_spin_moment_within_a_sphere_μB": 6.8}, "ground_state": {"method": "r²SCAN+rVV10", "program": "dft", "energy_above_hull_meV_per_atom": 19, "magnetic_order": "antiferromagnetic"}, "notes_on_the_results": {"notes": ["In the calculated order, spins are opposed in 2/3 of the Cm–Cm pairs at 8.52 Å and in none at 12.06 Å. The real crystal's pattern can be another.", "It isn't an altermagnet, since a translation takes one spin's atoms to the other's, which makes the two spins' bands the same at every k-point. None of the orders that were searched is one.", "The remaining notes are on the crystal's structure and ground state.", "The spins lie 8.5 Å or more apart and hardly couple, so they would be paramagnetic at all but the lowest temperatures.", "The ground state's band edges weren't searched for again with spin–orbit coupling, so its gap with that may be too wide."]}}